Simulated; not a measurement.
{"property": "ideal tensile strength", "host": "InN", "host_structure": "wurtzite", "load": "tension along [2 -1 -1 0]", "series": ["Ideal strengths of wurtzite InN", "The ideal strength of wurtzite crystals in tension along [2 -1 -1 0]"], "definition": "The crystal is stretched along [2 -1 -1 0], which is z, with its atoms and the other five stresses relaxed. The x axis is along [0 0 0 1]. The ideal strength is the first peak of the true stress against the engineering strain, along a path that keeps the cell's periodicity and the symmetry that the load leaves. It is an upper bound for a crystal with no defects, and real ones usually fail far below it.", "method": "r²SCAN, PBEsol and RPBE each relaxed the crystal and followed its own path, in VASP 6.6.1 (a patched build), in a cell of 4 atoms with 2,304 k-points and Gaussian smearing of 0.1 eV. All values are from plane waves to 600 eV and the PAW datasets In_d_GW and N_GW_new. Stresses were corrected for the basis's Pulay stress. An optimiser of ours relaxed whatever the load's symmetry leaves free, until what was left should change the stress by about 1% or 0.02 GPa, though a point, even the peak, can be some 6% high where the crystal is about to give way. The highest point was then nudged, within that symmetry, and relaxed again more tightly. A fall of under 2% or 0.03 GPa isn't counted as a peak. The peak is the highest calculated point, so its strain can be off by half a step, and its stress can be about 2% low. HSE06 is a single point at r²SCAN's peak, on 144 k-points. Its stress is the slope of its energy along that path, with r²SCAN's change to the finer mesh added, so it only estimates its own peak. The runs had no spin, and at the highest stress a start from parallel moments found no lower state. r²SCAN's path was tested near its highest stress, and further back if it was unstable there. The test took the phonons by finite displacements (Phonopy), at the 8 wavevectors of a supercell of 32 atoms with 64 k-points, and long waves in every direction from the elastic constants under that stress. It misses instabilities at other wavevectors, and any that has healed by that strain. Wavevectors are in the conventional cell's reciprocal vectors. Gaps are those on the k-mesh. There is no spin–orbit coupling, zero-point motion or temperature.", "known_errors": "On the cases calculated so far, the main method missed its check against published measurements, most of them taken from abstracts or at second hand: the limit in tension should be at least the strength of the best whiskers, nanowires and sheets, and was 2.4 times that at the median of 31 axes. But it was over 10% below in 5, mostly fcc metals along [1 1 0], whose measurements are themselves doubtful. Over all, the order was right in 84% of the pairs whose measurements differ by over 30%. In a sample of cases, a finer k-mesh with less smearing moved most peaks by under 1%, but several metals' by up to 7%. Where a curve pauses, the mesh can also decide whether that pause counts as the first peak, and so change the value severalfold. Single points in a second code, our DFT code, on the same structures gave most peak stresses within 2%, and all over 1 GPa within 6%. Where PBEsol's peak was estimated in the same way as HSE06's, as a test, it missed that functional's own by 1% at the median, but by over 10% in a few cases.", "peak_stress_GPa": {"r2SCAN": 19.7, "PBEsol": 19.1, "RPBE": 18.9, "HSE06": 21.8}, "agreement": "The methods span 2.9 GPa, or 15% of their mean size.", "strain_at_the_peak_percent": {"r2SCAN": 18.7, "PBEsol": 18.9, "RPBE": 22.5}, "how_the_path_ends": {"r2SCAN, PBEsol and RPBE": "The stress passes through a smooth peak."}, "earlier_instability": "In r²SCAN no tested phonon or long wave is clearly unstable at a strain of 17.5%, where the stress is 100% of its highest.", "peak_stress_over_modulus_under_this_load_r2SCAN": 0.125, "unstrained_crystal": {"space_group": "P6_3mc (186)", "conventional_cell_to_which_the_indices_refer": {"r2SCAN": {"a_ang": 3.547, "c_ang": 5.722, "gamma": 120.0}, "PBEsol": {"a_ang": 3.536, "c_ang": 5.711, "gamma": 120.0}, "RPBE": {"a_ang": 3.61, "c_ang": 5.835, "gamma": 120.0}}, "modulus_under_this_load_from_the_elastic_constants_r2SCAN_GPa": 158, "the_same_from_a_parabola_through_the_path's_first_three_points_r2SCAN_GPa": 155, "structure_r2SCAN": {"cell_ang": [[0.0, 0.0, 3.547], [0.0, -3.072, -1.774], [5.722, 0.0, 0.0]], "atoms_ang": ["In -0.007 -2.048 0.000", "In 2.854 -1.024 1.774", "N 2.164 -2.048 0.000", "N 5.025 -1.024 1.774"]}}, "path_r2SCAN": {"columns": ["strain_percent", "stress_GPa", "energy_meV_per_atom", "volume_change_percent", "strain_along_x_percent", "strain_along_y_percent", "the_In–N_bond_that_stretches_most_ang", "gap_eV"], "rows": ["0.0 | 0.01 | 0.0 | 0.0 | 0.0 | 0.0 | 2.161 | 0.0", "1.0 | 1.55 | 0.8 | 0.3 | -0.2 | -0.4 | 2.165 | 0.0", "2.5 | 3.79 | 4.6 | 0.8 | -0.6 | -1.0 | 2.172 | 0.0", "5.0 | 7.35 | 17.8 | 1.5 | -1.3 | -2.1 | 2.184 | 0.0", "7.5 | 10.6 | 38.7 | 2.1 | -2.0 | -3.1 | 2.198 | 0.0", "10.0 | 13.4 | 66.1 | 2.4 | -2.7 | -4.3 | 2.213 | 0.0", "12.5 | 15.9 | 99.1 | 2.5 | -3.5 | -5.5 | 2.229 | 0.0", "15.0 | 18.0 | 136.2 | 2.5 | -4.4 | -6.8 | 2.247 | 0.0", "17.5 | 19.6 | 176.1 | 2.1 | -5.4 | -8.2 | 2.264 | 0.0", "18.7 | 19.7 | 195.6 | 1.1 | -6.1 | -9.2 | 2.267 | 0.0", "20.0 | 19.6 | 216.6 | 0.1 | -7.0 | -10.4 | 2.271 | 0.0"]}, "tests_of_stability_r2SCAN": {"columns": ["strain_percent", "lowest_phonon", "stiffness_of_the_softest_long_wave_GPa"], "rows": ["17.5 | 1.78 THz at q = (0.5, 0, 0) | 14.6"]}, "path_PBEsol_strain_percent_and_stress_GPa": "0.0 0.0; 1.0 1.5; 2.5 3.68; 5.0 7.08; 7.5 10.2; 10.0 13.0; 12.5 15.5; 15.0 17.5; 17.5 19.0; 18.2 19.0; 18.9 19.1; 20.0 19.0; 21.2 18.4", "path_RPBE_strain_percent_and_stress_GPa": "0.0 0.0; 1.0 1.43; 2.5 3.47; 5.0 6.67; 7.5 9.58; 10.0 12.1; 12.5 14.3; 15.0 16.1; 17.5 17.6; 20.0 18.6; 22.5 18.9; 23.8 18.8", "at_the_highest_stress_r2SCAN": {"space_group": "Cmc2_1 (36)", "stresses_xx_yy_zz_yz_xz_xy_GPa_tension_positive": [-0.04, 0.04, 19.7, 0.0, 0.0, 0.0], "bonds_in_the_cell_with_their_lengths_unstrained_and_here_ang": ["4 In–N: 2.16 to 2.27", "2 In–N: 2.16 to 2.18", "2 In–N: 2.17 to 2.18"], "structure": {"cell_ang": [[0.0, 0.0, 4.211], [0.0, -2.789, -2.105], [5.37, 0.0, 0.0]], "atoms_ang": ["In -0.076 -1.777 0.000", "In 2.610 -1.012 2.105", "N 2.100 -1.679 0.000", "N 4.786 -1.110 2.105"]}}, "gaps_there_on_HSE06's_mesh_eV": {"HSE06": 0.16, "r2SCAN": 0.0}, "run_times": ["r²SCAN relaxation of the crystal, in VASP (4 atoms): 453 s on 16 vCPUs (AMD EPYC).", "r²SCAN relaxations along the path, in VASP, 3 runs (4 atoms): 883 to 2,053 s each on 16 vCPUs (AMD EPYC).", "r²SCAN single point at the peak, and a trial of moments, in VASP (4 atoms): 516 s on 16 vCPUs (AMD EPYC).", "HSE06 single point at the peak, in VASP (4 atoms): 1,507 s on 32 vCPUs (AMD EPYC).", "r²SCAN single point at the peak, in VASP (4 atoms): 36 s on 16 vCPUs (AMD EPYC).", "r²SCAN phonons and stiffness of the unstrained crystal, in VASP (32 atoms): 7,114 s on 32 vCPUs (AMD EPYC).", "r²SCAN phonons and stiffness of the strained crystal, in VASP (32 atoms): 9,845 s on 32 vCPUs (AMD EPYC).", "PBEsol relaxation of the crystal, in VASP (4 atoms): 81 s on 16 vCPUs (AMD EPYC).", "PBEsol relaxations along the path, in VASP, 2 runs (4 atoms): 261 to 1,230 s each on 16 vCPUs (AMD EPYC, Intel Xeon).", "RPBE relaxation of the crystal, in VASP (4 atoms): 126 s on 16 vCPUs (AMD EPYC).", "RPBE relaxations along the path, in VASP (4 atoms): 1,303 s on 16 vCPUs (AMD EPYC)."]}